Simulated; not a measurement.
{"material": "Fm-3m VN(100) on Pnma SrHfO₃(010)", "family": "metals on semiconductors and insulators", "design": {"substrate": "SrHfO3", "film": "VN", "fit": 1}, "method": "One abrupt interface between two stoichiometric slabs in vacuum, at 0 K, with the film strained to the substrate. Each crystal was relaxed beforehand in r²SCAN+rVV10 in VASP. The learned potential PET-MAD ranked its faces and endings, and with D3 chose the arrangement, and but for a ferromagnet set the film's thinning and inner displacements and each slab's far face, which DFT holds as they are. r²SCAN+rVV10 in our DFT code (PAW, 480 eV, dipole correction) relaxed up to 6 Å on each side of the interface, and the same atoms of each slab alone, for up to three pairs of endings. The values are those of the pair with the highest work of separation less what its two cuts cost in the potential. Band edges are those of the unstrained bulk crystals in HSE06, plus any spin–orbit shift from r²SCAN in VASP, lined up by the atoms' potentials in each slab's middle, and followed to the interface along any field there.", "check_against_measurements": {"summary": "The barriers were compared with published measurements on 249 pairs, whatever face was measured and with a pair's two barriers related by its measured gap, and were 0.45 eV off for electrons and 0.53 for holes (root mean square), with the largest misses on wide gaps. Their differences between two substrates under one metal beat predicting none, though for electrons only narrowly without the gaps of over 5 eV, but those between two metals on one substrate didn't: they were 0.44 eV off against 0.38, though 70% of those measured at 0.2 eV or more had the right sign. The works were compared with those of 62 pairs, mostly from liquid drops on ceramics or glass and then raised by 28% (the median by which the solid metals' calculated surface energies exceed their liquids' measured surface tensions), and were 0.76 J/m² too high on average, most of all on nitrides, SiC and diamond, and their differences were worse than predicting none (1.04 against 0.54 J/m²). The dipole is unchecked. Where two metals' barriers were calculated to differ by 0.65 eV or more, the measured difference was typically a third of that, so a ranking of metals is the calculation's, and may not hold in real contacts. The 25 electron barriers that were calculated at 0.6 eV or less, with 1.5 eV or more for holes, were 0.5 eV too low on average. About a fifth of the library was added after this comparison: most of its magnets, ordered alloys and semimetals, every crystal of over 24 atoms, and those with Pr, Nd or a noble gas. Eleven electron barriers with those metals, seven of them Cr's, were then 0.77 eV off, or 0.43 without Cr on BN, which was 2.2 eV too low. Three more were stopped unfinished.", "properties": {"electron barrier": {"bar": "missed, with an error in a change of substrate of 0.63 eV, against a bar of 0.40 and 1.31 for predicting no change", "least_change_taken_as_resolved": "0.65 eV"}, "hole barrier": {"bar": "missed, with an error in a change of substrate of 0.80 eV, against a bar of 0.40 and 1.71 for predicting no change", "least_change_taken_as_resolved": "0.8 eV"}}, "failed": {"a barrier's change between two metals on one substrate": "an error of 0.44 eV, against a bar of 0.40 and 0.38 for predicting no change", "work of separation": "an error in a change of 1.04 J/m², against a bar of 0.45 and 0.54 for predicting no change"}}, "known_limit": "Against measurements of liquid metals on crystals with a gap, this method's works of separation did worse than predicting no change. They are those of ideal, clean faces, and can be many times the measured ones, above all on diamond, SiC and nitrides. Where a line on other endings gives only their values, their warnings weren't printed. Such an ending may have a field, charge in its bands, next to no gap or rearranged atoms, as about half of those in a test of junctions did.", "warnings": ["Nothing tests whether the two crystals would react, or whether this interface could be grown. Other faces, endings or oxygen contents can give very different values."], "substrate": {"formula": "SrHfO3", "space_group": "Pnma", "lattice_lengths_A": [5.779, 8.146, 5.761], "face": "(010)", "cells_in_the_ending": 1, "outer_planes_before_relaxing": "Hf₂O₂, O₂ at 0.6 Å, Sr₂O₂ at 2.3 Å", "hse06_gap_eV": 5.74, "spin_orbit_coupling_included": true, "bare_ionisation_energy_eV": 6.8, "bare_electron_affinity_eV": 1.06}, "film": {"formula": "VN", "space_group": "Fm-3m", "lattice_lengths_A": [4.099, 4.099, 4.099], "face": "(100)", "cells_in_the_ending": 1, "outer_planes_before_relaxing": "VN, VN at 2.0 Å", "bare_work_function_eV": 3.78}, "fit": "4 cells of VN(100) on 1 of SrHfO₃(010), with [01-1] along [001], in 33.3 Å² and 98 atoms; the film is strained by −0.3% and −0.6% in the plane and +0.5% along its normal", "values": {"electron_barrier_eV": 1.88, "hole_barrier_eV": 3.86, "work_of_separation_J_per_m2": 2.24, "shortest_distance_across_A": 2.12, "interface_dipole_eV": 0.84}, "standard_errors": {}, "definitions": {"electron_barrier_eV": "The substrate's conduction edge less the Fermi level.", "hole_barrier_eV": "The Fermi level less the substrate's valence edge.", "work_of_separation_J_per_m2": "The energy to part the interface into two relaxed slabs, with the film still strained.", "shortest_distance_across_A": "The shortest distance between an atom of the substrate and one of the film.", "interface_dipole_eV": "How far joining raises the film's levels against the substrate's, from where a common vacuum level puts them."}, "search": ["the learned potential PET-MAD, with D3's dispersion, relaxed 32 placings of 2 pairs of endings, and has a work of separation of 2.22 J/m² for this one", "SrHfO₃ ends, before relaxing and in one cell of its face, in Hf₂O₂, O₂ at 0.6 Å, Sr₂O₂ at 2.3 Å", "VN ends, before relaxing and in one cell of its face, in VN, VN at 2.0 Å"], "other_endings": ["in the same DFT with SrHfO₃ ending in Sr₂O₂, Hf₂O₂ at 1.9 Å, O₂ at 2.3 Å, which ranks 1.23 J/m² behind: electron barrier 1.89 eV, hole barrier 3.85 eV, dipole +2.37 eV and work of separation 1.01 J/m²"], "bonding": "shortest distance across 2.12 Å (V–O, the film's atom first); contacts within 1.17 times their covalent radii and 0.7 Å of both atoms' shortest: V–O 12.0 per nm² at 2.12–2.56 Å, N–Hf 6.0 per nm² at 2.17 Å", "structure": {"cell_A": [[5.761, 0.0, 0.0], [0.0, 5.779, 0.0], [0.0, 0.0, 44.8]], "symbols": "Sr Sr O O O O Hf Hf O O Sr Sr O O O O Hf Hf O O Sr Sr O O O O Hf Hf O O Sr Sr O O O O Hf Hf O O Sr Sr O O O O Hf Hf O O V N V N V N V N V N V N V N V N V N V N V N V N V N V N V N V N V N V N V N V N V N V N V N V N", "substrate_atoms": 50, "positions_from_the_learned_potential_A": [[3.0, 0.22, 7.08], [5.65, 3.11, 7.08], [3.24, 2.73, 6.94], [5.4, 5.62, 6.94], [1.18, 1.71, 8.7], [1.71, 4.6, 8.7], [0.01, 0.02, 8.93], [2.87, 2.91, 8.94], [4.58, 4.08, 9.22], [4.07, 1.19, 9.22], [2.9, 5.63, 11.03], [5.74, 2.74, 11.03], [2.5, 2.99, 11.02], [0.39, 0.1, 11.02], [4.14, 1.26, 12.76], [4.5, 4.15, 12.76], [2.88, 2.89, 13.05], [0.0, 0.0, 13.05], [1.62, 4.52, 13.34], [1.26, 1.63, 13.34], [2.85, 0.14, 15.09], [0.03, 3.03, 15.09], [3.27, 2.81, 15.09], [5.37, 5.7, 15.09], [1.26, 1.63, 16.83], [1.62, 4.52, 16.83], [0.0, 0.0, 17.12], [2.88, 2.89, 17.12], [4.5, 4.15, 17.41], [4.14, 1.26, 17.41], [2.91, 5.64, 19.16], [5.73, 2.75, 19.16], [2.49, 2.97, 19.16], [0.39, 0.08, 19.16], [4.13, 1.25, 20.92], [4.51, 4.13, 20.91], [2.87, 2.88, 21.18], [0.01, 5.77, 21.18], [1.63, 4.52, 21.5], [1.25, 1.63, 21.5], [2.86, 0.1, 23.29], [0.02, 2.99, 23.27], [3.27, 2.84, 23.23], [5.37, 5.71, 23.22], [1.38, 1.5, 24.97], [1.46, 4.37, 24.99], [5.76, 0.02, 25.21], [2.87, 2.91, 25.21], [4.36, 4.29, 25.46], [4.22, 1.36, 25.46], [0.09, 2.65, 37.61], [1.54, 4.1, 37.86], [4.42, 4.09, 35.81], [0.1, 2.65, 35.69], [0.09, 2.65, 33.65], [4.41, 4.1, 33.65], [4.22, 4.19, 31.7], [0.03, 2.83, 31.6], [0.09, 2.82, 29.48], [4.31, 4.16, 29.59], [4.37, 4.35, 27.55], [5.73, 2.83, 27.5], [2.97, 2.65, 37.61], [4.42, 4.1, 37.86], [1.53, 4.09, 35.81], [2.98, 2.65, 35.69], [2.97, 2.65, 33.65], [1.53, 4.1, 33.65], [1.49, 4.33, 31.72], [2.83, 2.75, 31.58], [2.83, 2.68, 29.44], [1.49, 4.25, 29.61], [1.35, 4.27, 27.67], [2.85, 2.88, 27.43], [0.09, 5.54, 37.61], [1.54, 1.21, 37.86], [4.42, 1.2, 35.81], [0.1, 5.54, 35.69], [0.09, 5.54, 33.65], [4.41, 1.21, 33.65], [4.37, 1.44, 31.71], [5.71, 5.64, 31.58], [5.69, 5.6, 29.44], [4.37, 1.37, 29.59], [4.17, 1.31, 27.55], [0.02, 0.0, 27.43], [2.97, 5.54, 37.61], [4.42, 1.21, 37.86], [1.53, 1.2, 35.81], [2.98, 5.54, 35.69], [2.97, 5.54, 33.65], [1.53, 1.21, 33.65], [1.34, 1.29, 31.71], [2.91, 5.72, 31.6], [3.02, 5.68, 29.48], [1.42, 1.27, 29.61], [1.42, 1.5, 27.67], [2.8, 5.71, 27.51]], "relaxed_positions_A": [[3.0, 0.22, 7.08], [5.65, 3.11, 7.08], [3.24, 2.73, 6.94], [5.4, 5.62, 6.94], [1.18, 1.71, 8.7], [1.71, 4.6, 8.7], [0.01, 0.02, 8.93], [2.87, 2.91, 8.94], [4.58, 4.08, 9.22], [4.07, 1.19, 9.22], [2.9, 5.63, 11.03], [5.74, 2.74, 11.03], [2.5, 2.99, 11.02], [0.39, 0.1, 11.02], [4.14, 1.26, 12.76], [4.5, 4.15, 12.76], [2.88, 2.89, 13.05], [0.0, 0.0, 13.05], [1.62, 4.52, 13.34], [1.26, 1.63, 13.34], [2.85, 0.14, 15.09], [0.03, 3.03, 15.09], [3.27, 2.81, 15.09], [5.37, 5.7, 15.09], [1.26, 1.63, 16.83], [1.62, 4.52, 16.83], [0.0, 0.0, 17.12], [2.88, 2.89, 17.12], [4.5, 4.15, 17.41], [4.14, 1.26, 17.41], [2.91, 5.64, 19.16], [5.73, 2.75, 19.16], [2.49, 2.97, 19.16], [0.39, 0.08, 19.16], [4.12, 1.25, 20.91], [4.52, 4.14, 20.91], [2.87, 2.88, 21.19], [0.01, 5.77, 21.19], [1.65, 4.55, 21.5], [1.23, 1.66, 21.49], [2.87, 0.09, 23.31], [0.01, 2.98, 23.31], [3.25, 2.84, 23.22], [5.39, 5.74, 23.22], [1.4, 1.5, 25.08], [1.46, 4.37, 25.06], [5.75, 0.03, 25.23], [2.89, 2.92, 25.23], [4.36, 4.3, 25.43], [4.25, 1.39, 25.44], [-0.08, 2.82, 37.6], [1.36, 4.27, 37.86], [4.24, 4.26, 35.8], [-0.08, 2.82, 35.68], [-0.08, 2.82, 33.65], [4.24, 4.27, 33.65], [4.16, 4.26, 31.66], [-0.04, 2.86, 31.61], [-0.05, 2.86, 29.48], [4.17, 4.2, 29.59], [4.43, 4.29, 27.58], [5.73, 2.86, 27.48], [2.8, 2.82, 37.6], [4.25, 4.27, 37.86], [1.36, 4.26, 35.8], [2.8, 2.82, 35.68], [2.8, 2.82, 33.65], [1.36, 4.27, 33.65], [1.41, 4.3, 31.67], [2.78, 2.79, 31.57], [2.71, 2.71, 29.39], [1.39, 4.29, 29.57], [1.44, 4.35, 27.61], [2.86, 2.89, 27.4], [-0.08, 5.71, 37.6], [1.36, 1.38, 37.86], [4.24, 1.37, 35.8], [-0.08, 5.71, 35.68], [-0.08, 5.71, 33.65], [4.24, 1.38, 33.65], [4.34, 1.46, 31.67], [5.65, 5.69, 31.56], [5.57, 5.6, 29.39], [4.27, 1.4, 29.57], [4.17, 1.31, 27.55], [0.0, 0.02, 27.4], [2.8, 5.71, 37.6], [4.25, 1.38, 37.86], [1.36, 1.37, 35.8], [2.8, 5.71, 35.68], [2.8, 5.71, 33.65], [1.36, 1.38, 33.65], [1.36, 1.29, 31.66], [2.84, 5.75, 31.6], [2.86, 5.76, 29.46], [1.29, 1.31, 29.59], [1.39, 1.54, 27.63], [2.81, 5.73, 27.45]], "largest_force_eV_per_A": 0.043}, "run_times": ["structure search with the learned potential PET-MAD and D3 (98 atoms): 199 s on 16 vCPUs (AMD EPYC).", "r²SCAN+rVV10 potentials and edges of a bulk crystal in our DFT code (20 atoms): 13 s on 16 vCPUs (AMD EPYC).", "HSE06 band edges of a bulk crystal in our DFT code (20 atoms): 32 s on 60 vCPUs (AMD EPYC).", "r²SCAN+rVV10 relaxation of a slab in our DFT code, 8 runs (48 to 98 atoms): 47 to 1,137 s each on 16 vCPUs (AMD EPYC, Intel Xeon).", "r²SCAN+rVV10 single point of a slab in our DFT code, 5 runs (48 to 98 atoms): 37 to 207 s each on 16 vCPUs (AMD EPYC, Intel Xeon)."]}